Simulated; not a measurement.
{"material": "Fm-3m NdSb(100) on Pm-3m BaZrO₃(100)", "family": "metals on semiconductors and insulators", "design": {"substrate": "BaZrO3", "film": "NdSb", "fit": 1}, "method": "One abrupt interface between two stoichiometric slabs in vacuum, at 0 K, with the film strained to the substrate. Indices are on the axes of each space group's standard setting. Each crystal was relaxed beforehand in r²SCAN+rVV10 in VASP. The learned potential PET-MAD ranked its faces and endings, and with D3 chose the arrangement, and but for magnetic metals and some other magnets set the film's thinning and inner displacements and each slab's far face, which DFT holds as they are. r²SCAN+rVV10 in our DFT code (PAW, 480 eV, dipole correction) relaxed up to 6 Å on each side of the interface, and the same atoms of each slab alone, for up to three pairs of endings. The values are those of the pair with the highest work of separation less the cost of its two cuts, which is the potential's less what the bare slabs gain in DFT. Band edges are those of the unstrained bulk crystals in HSE06, plus any spin–orbit shift from r²SCAN in VASP, lined up by the atoms' potentials in each slab's middle, and followed to the interface along any field there.", "check_against_measurements": {"summary": "The barriers were compared with published measurements on 249 pairs, whatever face was measured and with a pair's two barriers related by its measured gap, and were 0.45 eV off for electrons and 0.53 for holes (root mean square), with the largest misses on wide gaps. Their differences between two substrates under one metal beat predicting none, though for electrons only narrowly without the gaps of over 5 eV, but those between two metals on one substrate didn't: they were 0.44 eV off against 0.38, though 70% of those measured at 0.2 eV or more had the right sign. The works were compared with those of 62 pairs, mostly from liquid drops on ceramics or glass and then raised by 28% (the median by which the solid metals' calculated surface energies exceed their liquids' measured surface tensions), and were 0.76 J/m² too high on average, most of all on nitrides, SiC and diamond, and their differences were worse than predicting none (1.04 against 0.54 J/m²). The dipole is unchecked. Where two metals' barriers were calculated to differ by 0.65 eV or more, the measured difference was typically a third of that, so a ranking of metals is the calculation's, and may not hold in real contacts. The 25 electron barriers that were calculated at 0.6 eV or less, with 1.5 eV or more for holes, were 0.5 eV too low on average. About a fifth of the library was added after this comparison: most of its magnets, ordered alloys and semimetals, every crystal of over 24 atoms, and those with Pr, Nd or a noble gas. Eleven electron barriers with those metals, seven of them Cr's, were then 0.77 eV off, or 0.43 without Cr on BN, which was 2.2 eV too low. Three more were stopped unfinished.", "properties": {"electron barrier": {"bar": "missed, with an error in a change of substrate of 0.63 eV, against a bar of 0.40 and 1.31 for predicting no change", "least_change_taken_as_resolved": "0.65 eV"}, "hole barrier": {"bar": "missed, with an error in a change of substrate of 0.80 eV, against a bar of 0.40 and 1.71 for predicting no change", "least_change_taken_as_resolved": "0.8 eV"}}, "failed": {"a barrier's change between two metals on one substrate": "an error of 0.44 eV, against a bar of 0.40 and 0.38 for predicting no change", "work of separation": "an error in a change of 1.04 J/m², against a bar of 0.45 and 0.54 for predicting no change"}}, "known_limit": "Against measurements of liquid metals on crystals with a gap, this method's works of separation did worse than predicting no change. They are those of ideal, clean faces, and can be many times the measured ones, above all on diamond, SiC and nitrides.", "warnings": ["The 4f electrons of Nd are held in the core, as for a trivalent atom, by pslibrary's PAW files with an added f projector that was set by agreement with VASP.", "Nothing tests how far the two crystals would react in time, or whether this interface could be grown. Other faces, endings or oxygen contents can give very different values."], "caution": "Some of these results are doubtful; see the notes after them.", "substrate": {"formula": "BaZrO3", "space_group": "Pm-3m", "lattice_lengths_A": [4.195, 4.195, 4.195], "face": "(100)", "cells_in_the_ending": 1, "outer_planes_before_relaxing": "ZrO₂, BaO at 2.1 Å", "on_the_relaxed_bare_face": "each element's outermost atom lies at a depth of 0.0 Å for O, 0.0 Å for Zr and 1.9 Å for Ba", "hse06_gap_eV": 4.68, "r2scan_rvv10_gap_without_spin_orbit_coupling_eV": 3.74, "spin_orbit_coupling_included": true, "bare_ionisation_energy_eV": 6.43, "bare_electron_affinity_eV": 1.76}, "film": {"formula": "NdSb", "space_group": "Fm-3m", "lattice_lengths_A": [6.386, 6.386, 6.386], "face": "(100)", "cells_in_the_ending": 1, "outer_planes_before_relaxing": "NdSb, NdSb at 3.2 Å", "on_the_relaxed_bare_face": "each element's outermost atom lies at a depth of 0.0 Å for Sb and 0.2 Å for Nd", "note": "The lattice lengths are the unstrained crystal's, and the bare levels the strained film's.", "bare_work_function_eV": 4.01}, "fit": "4 cells of NdSb(100) on 5 of BaZrO₃(100), with [01-1] along [012], in 88.0 Å² and 157 atoms; the film is strained by +3.9% and +3.9% in the plane and −0.9% along its normal", "values": {"electron_barrier_eV": 0.72, "hole_barrier_eV": 3.96, "work_of_separation_J_per_m2": 0.83, "shortest_distance_across_A": 2.49, "interface_dipole_eV": 1.54}, "standard_errors": {}, "definitions": {"electron_barrier_eV": "The substrate's conduction edge less the Fermi level.", "hole_barrier_eV": "The Fermi level less the substrate's valence edge.", "work_of_separation_J_per_m2": "The energy to part the interface into two relaxed slabs, with the film still strained.", "shortest_distance_across_A": "The shortest distance between an atom of the substrate and one of the film.", "interface_dipole_eV": "How far joining raises the film's levels against the substrate's, from where a common vacuum level puts them."}, "search": ["the learned potential PET-MAD, with D3's dispersion, relaxed 32 placings of 2 pairs of endings, and has a work of separation of 0.91 J/m² for this one", "BaZrO₃ ends, before relaxing and in one cell of its face, in ZrO₂, BaO at 2.1 Å", "NdSb ends, before relaxing and in one cell of its face, in NdSb, NdSb at 3.2 Å", "the potential has no spin, and was given La in place of Nd"], "other_endings": ["in the same DFT with BaZrO₃ ending in BaO, ZrO₂ at 2.1 Å, which ranks 0.25 J/m² behind: electron barrier 1.32 eV, hole barrier 3.36 eV, dipole +2.51 eV and work of separation 0.58 J/m², with a bare ionisation energy of 4.86 eV for BaZrO₃ and Nd–O nearest across (its joined cell's furthest atom, of O, moved 0.59 Å)"], "bonding": "shortest distance across 2.49 Å (Nd–O, the film's atom first); contacts within 1.17 times their covalent radii and 0.7 Å of both atoms' shortest: Nd–O 6.8 per nm² at 2.49–2.61 Å, Sb–Zr 4.5 per nm² at 3.16–3.18 Å, Nd–Zr 1.1 per nm² at 3.56 Å", "structure": {"cell_A": [[4.195, 8.389, 0.0], [-8.389, 4.195, 0.0], [0.0, 0.0, 44.8]], "symbols": "Ba O Zr O O Ba O Zr O O Ba O Zr O O Ba O Zr O O Ba O Zr O O Ba O Zr O O Ba O Zr O O Ba O Zr O O Ba O Zr O O Ba O Zr O O Ba O Zr O O Ba O Zr O O Ba O Zr O O Ba O Zr O O Ba O Zr O O Ba O Zr O O Ba O Zr O O Ba O Zr O O Ba O Zr O O Ba O Zr O O Ba O Zr O O Ba O Zr O O Ba O Zr O O Ba O Zr O O Ba O Zr O O Nd Sb Nd Sb Nd Sb Nd Sb Nd Sb Nd Sb Nd Sb Nd Sb Nd Sb Nd Sb Nd Sb Nd Sb Nd Sb Nd Sb Nd Sb Nd Sb", "substrate_atoms": 125, "positions_from_the_learned_potential_A": [[-4.19, 4.2, 6.72], [-2.11, 6.29, 6.58], [-2.1, 6.29, 8.62], [-4.2, 6.29, 8.64], [-2.1, 4.19, 8.64], [-4.19, 4.19, 10.79], [-2.1, 6.29, 10.77], [-2.1, 6.29, 12.86], [-4.19, 6.29, 12.86], [-2.1, 4.19, 12.86], [-4.19, 4.19, 14.95], [-2.1, 6.29, 14.95], [-2.1, 6.29, 17.05], [-4.19, 6.29, 17.05], [-2.1, 4.19, 17.05], [-4.19, 4.19, 19.15], [-2.1, 6.29, 19.15], [-2.1, 6.3, 21.23], [-4.18, 6.29, 21.26], [-2.09, 4.2, 21.25], [-4.21, 4.21, 23.31], [-2.0, 6.36, 23.39], [-2.14, 6.18, 25.43], [-4.23, 6.45, 25.47], [-2.1, 4.18, 25.07], [-4.19, 8.39, 6.72], [-2.11, 10.48, 6.58], [-2.1, 10.49, 8.62], [-4.2, 10.48, 8.64], [-2.1, 8.39, 8.64], [-4.19, 8.39, 10.79], [-2.1, 10.49, 10.77], [-2.1, 10.49, 12.86], [-4.19, 10.49, 12.86], [-2.1, 8.39, 12.86], [-4.19, 8.39, 14.95], [-2.1, 10.49, 14.95], [-2.1, 10.49, 17.05], [-4.19, 10.49, 17.05], [-2.1, 8.39, 17.05], [-4.19, 8.39, 19.15], [-2.1, 10.49, 19.15], [-2.1, 10.49, 21.23], [-4.2, 10.49, 21.27], [-2.1, 8.4, 21.27], [-4.2, 8.39, 23.37], [-2.15, 10.58, 23.39], [-1.99, 10.45, 25.44], [-4.16, 10.33, 25.48], [-2.26, 8.36, 25.47], [-8.38, 4.2, 6.72], [-6.3, 6.29, 6.58], [-6.29, 6.29, 8.62], [-0.0, 2.09, 8.64], [-6.29, 4.19, 8.64], [-4.19, 12.58, 10.79], [-6.29, 6.29, 10.77], [-6.29, 6.29, 12.86], [-0.0, 2.1, 12.86], [-6.29, 4.19, 12.86], [0.0, 0.0, 14.95], [-6.29, 6.29, 14.95], [-6.29, 6.29, 17.05], [-0.0, 2.1, 17.05], [-6.29, 4.19, 17.05], [0.0, 0.0, 19.15], [-6.29, 6.29, 19.15], [-6.29, 6.29, 21.23], [0.01, 2.1, 21.26], [-6.29, 4.19, 21.23], [-4.18, 12.56, 23.31], [-6.22, 6.2, 23.39], [-6.41, 6.33, 25.43], [-0.02, 2.11, 25.06], [-6.3, 4.19, 25.89], [0.01, 4.2, 6.72], [2.09, 6.29, 6.58], [2.1, 6.29, 8.62], [-0.0, 6.29, 8.64], [2.1, 4.19, 8.64], [0.0, 4.19, 10.79], [2.1, 6.29, 10.77], [2.1, 6.29, 12.86], [0.0, 6.29, 12.86], [2.1, 4.19, 12.86], [-0.0, 4.19, 14.95], [2.1, 6.29, 14.95], [2.1, 6.29, 17.05], [0.0, 6.29, 17.05], [2.1, 4.19, 17.05], [-0.0, 4.19, 19.15], [2.1, 6.29, 19.15], [2.09, 6.29, 21.23], [0.0, 6.29, 21.23], [-6.29, 8.38, 21.27], [0.01, 4.22, 23.31], [2.01, 6.23, 23.39], [2.14, 6.41, 25.44], [-0.0, 6.3, 25.89], [-6.13, 8.42, 25.48], [0.01, 8.39, 6.72], [-2.11, 2.09, 6.58], [-2.1, 2.1, 8.62], [-0.0, 10.48, 8.64], [2.1, 8.39, 8.64], [0.0, 8.39, 10.79], [-2.1, 2.1, 10.77], [-2.1, 2.1, 12.86], [0.0, 10.49, 12.86], [2.1, 8.39, 12.86], [-0.0, 8.39, 14.95], [-2.1, 2.1, 14.95], [-2.1, 2.1, 17.05], [0.0, 10.49, 17.05], [2.1, 8.39, 17.05], [-0.0, 8.39, 19.15], [-2.1, 2.1, 19.15], [-2.1, 2.1, 21.18], [-0.01, 10.48, 21.25], [2.1, 8.38, 21.26], [-0.02, 8.38, 23.31], [-2.11, 2.1, 23.23], [-2.1, 2.1, 25.16], [-4.17, 2.09, 25.1], [2.1, 8.41, 25.08], [-3.17, 5.23, 38.06], [-6.32, 4.18, 38.22], [-6.31, 4.18, 34.96], [-3.18, 5.23, 34.92], [-3.17, 5.31, 31.64], [-6.32, 4.19, 31.7], [-6.31, 4.19, 28.37], [-3.04, 5.27, 28.39], [-1.07, 9.42, 38.06], [-4.22, 8.38, 38.22], [-4.22, 8.37, 34.96], [-1.08, 9.42, 34.92], [-1.15, 9.43, 31.64], [-4.23, 8.38, 31.7], [-4.2, 8.39, 27.23], [-1.11, 9.57, 28.4], [1.03, 3.13, 38.06], [-2.12, 2.08, 38.22], [-2.12, 2.08, 34.96], [1.02, 3.13, 34.92], [1.1, 3.13, 31.64], [-2.13, 2.09, 31.8], [-2.13, 2.09, 28.79], [1.04, 3.01, 28.38], [3.12, 7.33, 38.06], [-0.03, 6.28, 38.22], [-0.02, 6.27, 34.96], [3.11, 7.33, 34.92], [3.13, 7.25, 31.64], [-0.03, 6.29, 31.7], [-0.02, 6.28, 28.37], [2.99, 7.31, 28.39]], "relaxed_positions_A": [[-4.19, 4.2, 6.72], [-2.11, 6.29, 6.58], [-2.1, 6.29, 8.62], [-4.2, 6.29, 8.64], [-2.1, 4.19, 8.64], [-4.19, 4.19, 10.79], [-2.1, 6.29, 10.77], [-2.1, 6.29, 12.86], [-4.19, 6.29, 12.86], [-2.1, 4.19, 12.86], [-4.19, 4.19, 14.95], [-2.1, 6.29, 14.95], [-2.1, 6.29, 17.05], [-4.19, 6.29, 17.05], [-2.1, 4.19, 17.05], [-4.19, 4.19, 19.15], [-2.1, 6.29, 19.15], [-2.09, 6.3, 21.25], [-4.18, 6.29, 21.24], [-2.1, 4.21, 21.24], [-4.2, 4.21, 23.33], [-2.0, 6.36, 23.38], [-2.13, 6.19, 25.45], [-4.22, 6.46, 25.46], [-2.09, 4.18, 25.04], [-4.19, 8.39, 6.72], [-2.11, 10.48, 6.58], [-2.1, 10.49, 8.62], [-4.2, 10.48, 8.64], [-2.1, 8.39, 8.64], [-4.19, 8.39, 10.79], [-2.1, 10.49, 10.77], [-2.1, 10.49, 12.86], [-4.19, 10.49, 12.86], [-2.1, 8.39, 12.86], [-4.19, 8.39, 14.95], [-2.1, 10.49, 14.95], [-2.1, 10.49, 17.05], [-4.19, 10.49, 17.05], [-2.1, 8.39, 17.05], [-4.19, 8.39, 19.15], [-2.1, 10.49, 19.15], [-2.1, 10.49, 21.25], [-4.21, 10.49, 21.24], [-2.1, 8.4, 21.24], [-4.2, 8.39, 23.4], [-2.17, 10.58, 23.39], [-1.99, 10.46, 25.45], [-4.17, 10.32, 25.47], [-2.27, 8.36, 25.46], [-8.38, 4.2, 6.72], [-6.3, 6.29, 6.58], [-6.29, 6.29, 8.62], [-0.0, 2.09, 8.64], [-6.29, 4.19, 8.64], [-4.19, 12.58, 10.79], [-6.29, 6.29, 10.77], [-6.29, 6.29, 12.86], [0.0, 2.1, 12.86], [-6.29, 4.19, 12.86], [0.0, 0.0, 14.95], [-6.29, 6.29, 14.95], [-6.29, 6.29, 17.05], [0.0, 2.1, 17.05], [-6.29, 4.19, 17.05], [0.0, 0.0, 19.15], [-6.29, 6.29, 19.15], [-6.28, 6.29, 21.25], [0.01, 2.1, 21.24], [-6.29, 4.19, 21.2], [-4.19, 12.56, 23.33], [-6.22, 6.19, 23.38], [-6.4, 6.32, 25.45], [-0.01, 2.1, 25.04], [-6.3, 4.19, 25.9], [0.01, 4.2, 6.72], [2.09, 6.29, 6.58], [2.1, 6.29, 8.62], [-0.0, 6.29, 8.64], [2.1, 4.19, 8.64], [0.0, 4.19, 10.79], [2.1, 6.29, 10.77], [2.1, 6.29, 12.86], [0.0, 6.29, 12.86], [2.1, 4.19, 12.86], [0.0, 4.19, 14.95], [2.1, 6.29, 14.95], [2.1, 6.29, 17.05], [0.0, 6.29, 17.05], [2.1, 4.19, 17.05], [0.0, 4.19, 19.15], [2.1, 6.29, 19.15], [2.09, 6.28, 21.25], [0.0, 6.29, 21.2], [-6.29, 8.38, 21.24], [0.02, 4.21, 23.33], [2.0, 6.22, 23.39], [2.13, 6.4, 25.45], [-0.0, 6.29, 25.9], [-6.12, 8.41, 25.47], [0.01, 8.39, 6.72], [-2.11, 2.09, 6.58], [-2.1, 2.1, 8.62], [-0.0, 10.48, 8.64], [2.1, 8.39, 8.64], [0.0, 8.39, 10.79], [-2.1, 2.1, 10.77], [-2.1, 2.1, 12.86], [0.0, 10.49, 12.86], [2.1, 8.39, 12.86], [0.0, 8.39, 14.95], [-2.1, 2.1, 14.95], [-2.1, 2.1, 17.05], [0.0, 10.49, 17.05], [2.1, 8.39, 17.05], [0.0, 8.39, 19.15], [-2.1, 2.1, 19.15], [-2.1, 2.1, 21.2], [-0.01, 10.48, 21.24], [2.1, 8.38, 21.24], [-0.02, 8.38, 23.33], [-2.1, 2.1, 23.24], [-2.09, 2.1, 25.2], [-4.18, 2.1, 25.06], [2.1, 8.41, 25.05], [-3.16, 5.24, 37.86], [-6.31, 4.19, 38.02], [-6.31, 4.19, 34.75], [-3.17, 5.24, 34.71], [-3.17, 5.33, 31.54], [-6.31, 4.19, 31.58], [-6.31, 4.19, 28.39], [-3.05, 5.23, 28.33], [-1.07, 9.44, 37.86], [-4.22, 8.39, 38.02], [-4.21, 8.38, 34.75], [-1.07, 9.43, 34.71], [-1.16, 9.43, 31.55], [-4.22, 8.38, 31.5], [-4.2, 8.39, 27.22], [-1.07, 9.54, 28.34], [1.03, 3.14, 37.86], [-2.12, 2.09, 38.02], [-2.11, 2.09, 34.75], [1.02, 3.14, 34.71], [1.12, 3.14, 31.54], [-2.12, 2.09, 31.67], [-2.13, 2.09, 28.76], [1.01, 3.03, 28.33], [3.13, 7.34, 37.86], [-0.02, 6.29, 38.02], [-0.02, 6.29, 34.75], [3.12, 7.34, 34.71], [3.13, 7.24, 31.55], [-0.02, 6.29, 31.58], [-0.01, 6.28, 28.39], [3.02, 7.34, 28.34]], "largest_force_eV_per_A": 0.014}, "notes_on_the_results": {"warnings": ["NdSb has few states at its Fermi level, which its faces, strain or doping can therefore move, and it's calculated without spin–orbit coupling."]}, "run_times": ["structure search with the learned potential PET-MAD and D3 (157 atoms): 348 s on 16 vCPUs (AMD EPYC).", "r²SCAN+rVV10 potentials and edges of a bulk crystal in our DFT code (5 atoms): 5 s on 16 vCPUs (AMD EPYC).", "HSE06 band edges of a bulk crystal in our DFT code (5 atoms): 5 s on 16 vCPUs (AMD EPYC).", "r²SCAN+rVV10 relaxation of a slab in our DFT code (157 atoms): 1,575 s on 16 vCPUs (Intel Xeon).", "r²SCAN+rVV10 single point of a slab in our DFT code, 4 runs (125 to 157 atoms): 87 to 490 s each on 60 vCPUs (AMD EPYC, Intel Xeon).", "r²SCAN+rVV10 relaxation of a slab in our DFT code, 4 runs (32 to 157 atoms): 56 to 686 s each on 16 vCPUs (AMD EPYC, Intel Xeon).", "r²SCAN+rVV10 single point of a slab in our DFT code (32 atoms): 125 s on 16 vCPUs (Intel Xeon)."]}